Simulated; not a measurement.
{"property": "local vibrational modes of a defect", "host": "zinc-blende ZnS", "formula": "ZnS", "defect": "P on a site of S", "symbol": "P_S", "charge": "+3", "space_group_of_the_host": "F-43m", "series": ["Local modes of an atom on a site of S in zinc-blende ZnS", "Local modes of P_S in zinc-blende ZnS, by charge", "Local modes of P_S(+3) across hosts"], "method": "Every value is calculated by DFT, and not measured, in the plane-wave PAW program VASP 6.6.1, and is in the meta-GGA r²SCAN unless it's under another method's name. The cell has 64 sites, on the lattice of r²SCAN in our DFT code, with a shifted 2×2×2 k-mesh, a cutoff of 500 eV and the PAW files P_GW, S_GW and Zn_GW. Its charge has a uniform background, and its forces no correction for that. Each run began with a rough one in PBEsol, from neutral atoms, whose mismatch in charge can set off a BRMIX warning there. The form and spin that it starts from were the lowest at this charge in HSE06, in a search of many sites, shapes and spins in our DFT code, in which this charge is stable for some Fermi levels. That leaves out states whose carrier spreads into the host's bands. Such a search misses a lower form in about 4% of cases. r²SCAN relaxed that start, and moved the light atom (P#1) by ±0.02 Å along three axes. The other force constants began as the perfect supercell's in r²SCAN, with guessed springs for new bonds. Those that a local mode needs were then calculated, by further moves along it, until at least 95% of it lay along calculated moves. That analysis is by our own code. To compare methods, r²SCAN, the screened hybrid HSE06 and the GGAs PBEsol and RPBE were each set to relax the defect in a cell of 64 sites with one k-point, and to move it there along the highest of those modes, up to three (only the highest of a degenerate set), allowing for a small change in their shape. All keep that one lattice. Each method's own would change its values. There is no dispersion term, spin–orbit coupling, temperature or zero-point expansion of the lattice.", "lab_check": "For modes of heavier atoms, r²SCAN passed a check against 45 measured lines in semiconductors, with none in an oxide. It found no mode for one. Its harmonic values of the rest were 2.0% off on average and 9% at worst, and its changes between defects in one host were 8% off, with the right sign in 269 of the 270 that were over 3%. HSE06 was about 2% off, and PBEsol and RPBE 3 to 4% too low. Over both H and heavier atoms, 45 isotope shifts were 4.6% off. Most of the measured lines were read in abstracts, reviews and tables, and no mode in a gap of the host's bands was among them.", "known_error": "No larger cell was tried in this host. In silicon, a cell of this size with this k-mesh mostly gave wavenumbers up to 3% lower than one of 216 sites, and another structure for H beside Pt or Ag. Harder PAW files at 950 eV changed 115 defects' modes by 0.5% on average and 7% at most. Moving every atom changed three defects' by at most 0.2%. A mode near a band's edge can count as local in one cell and not in another, and one can be missed if it's weakly localised, above all in a gap, or if it lies mostly on a displaced neighbour. Under 1,000 cm⁻¹ HSE06's values, which come from its forces, are now and then rough. ", "definitions": "A local mode here lies outside the perfect crystal's phonon bands (over 1% above their top, or in a gap and 2.5% clear of them), and has at least 30% of its kinetic energy on the light atoms and their neighbours. The defect's other atoms may have modes of their own, which are given apart, and only where they were calculated and lie over 2% above the bands. The point group is that of the atoms within about 3 Å of the defect, to 0.05 Å. Modes that it makes degenerate are given as one, at their mean, since the cell's shape and its k-points can split them, and can lower the point group too. Wavenumbers are harmonic unless they're called anharmonic, and are for each element's commonest isotope. Whether a mode shows in infrared absorption or Raman scattering isn't calculated. A light atom's force constants and own wavenumbers are with every other atom held, along its three principal axes, and aren't lines of a spectrum. Its quartiles are those of the wavenumbers among which its kinetic energy along that axis is shared once all atoms move. Inside the host's bands these are rough, since they rest mostly on the perfect crystal's force constants, and are no sharp lines. A small v is a vacancy.", "notes": ["In the search this charge was stable over less than 0.15 eV of Fermi levels in HSE06 and not stable in r²SCAN, so it may not occur in equilibrium.", "The calculated moves show that the defect has a further mode above the host's bands. It has no value here, as it lies mostly on other atoms, or wasn't calculated in full.", "A light atom's bond is 0.9% off that of the search, whose cell had 216 sites, so this cell may be too small for it."], "structure_in_r²SCAN": {"shape": "One P lies between the sites, with 2 S at 2.17 to 2.18 Å and 2 Zn at 2.34 to 2.45 Å. A 4-fold site of S is empty, 1.50 Å from the P. Of the host's other atoms, these have drawn apart: Zn–S from 2.33 to 3.59 Å.", "point_group": "C1", "atoms_Å": {"P#1": "0.000 0.000 0.000", "S#2": "-1.159 1.661 0.765", "S#3": "-1.351 -0.362 -1.679", "Zn#4": "-0.445 -2.288 -0.163", "Zn#5": "2.182 0.922 -0.610", "Zn#6": "-0.567 1.046 2.907", "Zn#7": "-0.235 1.003 -3.268"}, "largest_force_left_eV/Å": 0.008}, "electrons_in_r²SCAN": {"net_spin_μB": 0, "least_gap_within_one_spin_at_the_k_point_eV": 2.26, "energies_of_other_net_spins_above_it_unrelaxed_with_64_sites_and_one_k_point_eV": {"2 μB": 2.14}}, "top_of_the_host's_phonon_bands_in_r²SCAN": "352 cm⁻¹, from the force constants of a perfect cell of 216 sites. Those lack the long-range field of the longest longitudinal optical waves, which may lie higher, or in a gap. Without that field a gap among the optical bands can also close, and a mode in it then isn't listed.", "local_modes": [{"r²SCAN_wavenumber_cm⁻¹": 438, "degeneracy": 1, "lies": "25% above the host's phonon bands", "motion": "It mainly stretches S#2–P#1.", "shares_of_its_kinetic_energy": {"P#1": 0.6, "S#2": 0.33, "Zn#4": 0.04}, "moves_for_a_longest_of_1": {"P#1": "0.34 -0.90 -0.27", "S#2": "-0.35 0.61 0.20", "S#3": "0.01 0.01 0.07", "Zn#4": "0.07 0.16 -0.06"}, "changes_of_bonds_with_those_moves": {"P#1–S#2": 1.69, "P#1–S#3": -0.21, "P#1–Zn#4": -1.0}, "direction_of_P#1's_move": "26° from a ⟨100⟩ direction", "isotopes_in_r²SCAN": [{"change": "³⁴S in place of ³²S at S#2", "wavenumber_cm⁻¹": 434, "shift_cm⁻¹": -4.0}], "by_method_with_64_sites_and_one_k_point_cm⁻¹": {"r²SCAN": 437, "HSE06": 464, "PBEsol": 430, "RPBE": 430}, "methods'_range_as_%_of_their_mean": 7.7}, {"r²SCAN_wavenumber_cm⁻¹": 419, "degeneracy": 1, "lies": "19% above the host's phonon bands", "motion": "It mainly stretches S#3–P#1.", "shares_of_its_kinetic_energy": {"P#1": 0.48, "S#3": 0.42, "S#2": 0.04}, "moves_for_a_longest_of_1": {"P#1": "0.84 0.21 0.50", "S#2": "-0.14 0.18 0.16", "S#3": "-0.44 -0.06 -0.81", "Zn#4": "-0.03 -0.11 0.07", "Zn#5": "-0.08 -0.02 0.00"}, "changes_of_bonds_with_those_moves": {"P#1–S#2": 0.38, "P#1–S#3": 1.84, "P#1–Zn#4": 0.52, "P#1–Zn#5": -0.78}, "direction_of_P#1's_move": "19° from a ⟨110⟩ direction", "isotopes_in_r²SCAN": [{"change": "³⁴S in place of ³²S at S#3", "wavenumber_cm⁻¹": 414, "shift_cm⁻¹": -5.1}], "by_method_with_64_sites_and_one_k_point_cm⁻¹": {"r²SCAN": 412, "HSE06": 437, "PBEsol": 404, "RPBE": 402}, "methods'_range_as_%_of_their_mean": 8.5}, {"r²SCAN_wavenumber_cm⁻¹": 265, "degeneracy": 1, "lies": "in the gap between the host's phonon bands, from 219 to 274 cm⁻¹", "motion": "It's mostly a motion of other atoms, with under a tenth of its kinetic energy on P#1.", "shares_of_its_kinetic_energy": {"S#3": 0.4, "S#2": 0.13, "P#1": 0.07, "Zn#7": 0.06, "Zn#6": 0.04}, "moves_for_a_longest_of_1": {"P#1": "-0.01 0.27 -0.35", "S#2": "0.10 0.45 -0.34", "S#3": "0.83 0.08 -0.56", "Zn#4": "-0.06 -0.11 0.02", "Zn#5": "-0.03 -0.04 0.03", "Zn#6": "0.02 -0.06 0.21", "Zn#7": "-0.15 -0.11 0.19"}, "changes_of_bonds_with_those_moves": {"P#1–S#3": -0.33, "P#1–Zn#4": 0.35, "P#1–Zn#5": -0.23}, "isotopes_in_r²SCAN": [{"change": "³⁴S in place of ³²S at S#3", "wavenumber_cm⁻¹": 262, "shift_cm⁻¹": -3.2}], "by_method_with_64_sites_and_one_k_point_cm⁻¹": {"r²SCAN": 265, "HSE06": 271, "PBEsol": 261, "RPBE": 265}, "methods'_range_as_%_of_their_mean": 3.5}, {"r²SCAN_wavenumber_cm⁻¹": 241, "degeneracy": 1, "lies": "in the gap between the host's phonon bands, from 219 to 274 cm⁻¹", "motion": "It's mostly a motion of other atoms, with under a tenth of its kinetic energy on P#1.", "shares_of_its_kinetic_energy": {"S#3": 0.43, "S#2": 0.31, "Zn#7": 0.1, "Zn#6": 0.02}, "moves_for_a_longest_of_1": {"P#1": "-0.08 0.16 -0.04", "S#2": "0.55 0.61 -0.20", "S#3": "-0.33 -0.93 0.18", "Zn#5": "0.03 0.04 0.06", "Zn#6": "-0.02 -0.04 0.16", "Zn#7": "0.14 0.23 -0.21"}, "changes_of_bonds_with_those_moves": {"P#1–S#3": 0.16, "P#1–Zn#4": 0.13}}], "modes_above_the_bands_on_the_defect's_other_atoms": [{"r²SCAN_wavenumber_cm⁻¹": 402, "atom_with_the_largest_share": "S (32%), 4.2 Å from the nearest light atom, with Zn at 2.21 Å, Zn at 2.33 Å, Zn at 2.34 Å and Zn at 2.34 Å"}, {"r²SCAN_wavenumber_cm⁻¹": 393, "atom_with_the_largest_share": "S (57%), 4.0 Å from the nearest light atom, with Zn at 2.20 Å, Zn at 2.32 Å, Zn at 2.32 Å and Zn at 2.33 Å"}, {"r²SCAN_wavenumber_cm⁻¹": 385, "atom_with_the_largest_share": "S (62%), 3.3 Å from the nearest light atom, with Zn at 2.28 Å, Zn at 2.28 Å, Zn at 2.30 Å and Zn at 2.30 Å"}], "light_atoms_in_r²SCAN": [{"atom": "P#1", "neighbours_Å": {"S#2": 2.166, "S#3": 2.185, "Zn#4": 2.336, "Zn#5": 2.446}, "principal_axes": [{"axis": "-0.03 0.99 0.12", "force_constant_eV/Å²": 15.0, "own_wavenumber_cm⁻¹": 363, "quartiles_cm⁻¹": [240, 440, 440]}, {"axis": "1.00 0.03 0.04", "force_constant_eV/Å²": 12.2, "own_wavenumber_cm⁻¹": 327, "quartiles_cm⁻¹": [180, 340, 420]}, {"axis": "0.04 0.12 -0.99", "force_constant_eV/Å²": 9.35, "own_wavenumber_cm⁻¹": 287, "quartiles_cm⁻¹": [120, 320, 350]}]}], "bonds_by_method_with_64_sites_and_one_k_point_Å": {"mean from P#1 to S#2 and S#3": {"r²SCAN": 2.18, "HSE06": 2.16, "PBEsol": 2.187, "RPBE": 2.194}}, "host_crystal": {"primitive_cell_Å": ["2.6951 -2.6951 0.0000", "-2.6951 0.0000 -2.6951", "2.6951 2.6951 0.0000"], "supercell_matrices": {"64 sites": [[-2, 0, 2], [-2, 0, -2], [-2, -4, -2]]}}, "run_times": ["r²SCAN relaxation, force constants and local modes, in VASP, in the small cell, on a 2×2×2 k-mesh (64 atoms): 11,368 s on 32 vCPUs (Intel Xeon).", "r²SCAN relaxation and displacements, in VASP, in the small cell (64 atoms): 984 s on 16 vCPUs (Intel Xeon).", "HSE06 relaxation and displacements, in VASP, in the small cell (64 atoms): 1,504 s on 32 vCPUs (Intel Xeon).", "PBEsol relaxation and displacements, in VASP, in the small cell (64 atoms): 906 s on 16 vCPUs (Intel Xeon).", "RPBE relaxation and displacements, in VASP, in the small cell (64 atoms): 701 s on 16 vCPUs (AMD EPYC).", "r²SCAN single point at another spin, in VASP, in the small cell (64 atoms): 229 s on 16 vCPUs (AMD EPYC)."]}